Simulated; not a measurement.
{"material": "amorphous As₁₀Sb₉Se₈₁", "family": "chalcogenide glasses", "design": {"Ge": 0, "As": 10, "Sb": 9, "Si": 0, "Ga": 0, "chalcogens": {"Se": 100}}, "nominal_atomic_percent": {"As": 10, "Sb": 9, "Se": 81.0}, "method": "One small cell of this glass. Two learned potentials were used, both NEPs fitted to r²SCAN-D3. The second is the first, fitted further with 1,739 structures of Sb with S, Se or Te. The second quenched this cell from the melt, at the density of its own larger glasses. The first's quench, which is also among the runs, only gave the glass's own record its density. r²SCAN-D3 in the DFT code relaxed the atoms without spin, with the volume held, and HSE06 was run on the result. A gap lies between a cell's highest filled and lowest empty levels at Γ. The gap without tail states leaves about four orbitals per hundred atoms out of each band. The formation energy is from the elements' crystals, with no correction. The quench is many orders of magnitude faster than any real melt's, and the glass has no hydrogen or pores, so a deposited film may be denser or lighter. This composition may crystallise or unmix when it is really melted. The potentials' structures are approximate, which can leave the gaps a little too narrow, and the second's haven't been compared with measurements. No glass with Sb and without Ge was compared with measurements.", "check_against_measurements": "None of these values has been checked against measurements.", "atoms_in_the_cell": {"As": 7, "Sb": 7, "Se": 64}, "shows_crystalline_order": false, "formation_energy_ev_per_atom": 0.002, "r2scan_gap_ev": null, "r2scan_gap_without_tail_states_ev": 1.637, "hse06_gap_ev": null, "hse06_gap_without_tail_states_ev": 2.182, "relaxation": {"converged": true, "largest_force_left_ev_per_angstrom": 0.02}, "structure_from_the_learned_potential": {"cubic_cell_side_angstrom": 13.471, "positions_angstrom": {"As": [[0.628, 12.549, 2.739], [3.661, 9.142, 8.4], [0.037, 0.475, 4.803], [5.652, 8.851, 2.129], [13.078, 9.853, 9.517], [5.369, 2.254, 7.485], [10.91, 4.087, 12.599]], "Sb": [[7.802, 12.298, 8.07], [10.532, 2.289, 7.429], [2.862, 12.846, 10.001], [6.265, 11.787, 4.555], [7.711, 2.602, 10.946], [9.47, 5.878, 9.634], [9.759, 13.198, 4.285]], "Se": [[12.072, 8.162, 5.52], [8.71, 10.867, 4.849], [5.233, 4.458, 10.4], [5.893, 13.062, 0.035], [2.458, 2.659, 1.552], [5.631, 11.349, 7.009], [10.056, 1.326, 11.305], [13.288, 5.87, 1.483], [11.237, 6.169, 0.375], [6.171, 0.634, 9.143], [8.086, 7.314, 4.677], [12.591, 0.444, 1.473], [1.81, 11.76, 6.693], [13.372, 3.4, 12.488], [9.424, 11.821, 13.386], [1.651, 9.433, 7.005], [4.887, 9.6, 4.256], [7.671, 3.024, 1.011], [4.098, 5.052, 5.377], [10.922, 10.303, 8.41], [8.241, 9.283, 10.763], [12.834, 7.472, 10.087], [0.081, 6.501, 6.288], [0.87, 7.908, 0.93], [12.21, 10.805, 11.608], [8.431, 3.609, 8.591], [12.33, 1.963, 3.288], [10.47, 8.327, 7.233], [9.984, 2.649, 1.01], [12.311, 3.879, 8.933], [3.769, 3.138, 9.097], [3.418, 2.368, 12.893], [7.997, 8.468, 13.287], [13.389, 2.395, 10.352], [1.529, 7.203, 10.982], [4.379, 4.519, 12.609], [12.653, 10.615, 2.799], [10.436, 0.168, 9.336], [12.731, 4.568, 5.206], [8.44, 5.076, 11.918], [0.778, 11.058, 12.789], [7.403, 7.544, 9.307], [3.15, 10.294, 10.446], [4.11, 9.914, 0.57], [9.611, 9.687, 0.898], [3.179, 6.784, 4.052], [7.291, 4.01, 3.105], [0.862, 8.975, 3.048], [5.349, 6.285, 6.947], [1.546, 13.2, 12.254], [8.406, 1.171, 5.954], [4.261, 12.089, 1.435], [3.331, 1.297, 6.536], [8.398, 6.052, 2.72], [7.816, 12.763, 1.338], [4.3, 2.235, 2.982], [7.531, 5.672, 6.264], [2.89, 6.906, 9.097], [10.477, 4.48, 5.767], [7.071, 11.292, 10.434], [4.502, 6.655, 2.131], [0.68, 12.701, 8.555], [3.645, 0.413, 4.334], [11.755, 12.796, 5.937]]}}, "structure_relaxed_by_dft": {"cubic_cell_side_angstrom": 13.471, "positions_angstrom": {"As": [[0.671, 12.553, 2.622], [3.625, 9.104, 8.887], [0.113, 0.505, 4.648], [5.711, 7.978, 2.182], [12.873, 9.891, 9.749], [5.331, 2.277, 7.374], [11.171, 4.367, 12.648]], "Sb": [[7.95, 12.502, 7.505], [12.44, 2.276, 7.713], [2.814, 12.764, 10.034], [6.465, 11.472, 4.146], [7.919, 2.652, 10.986], [9.305, 5.826, 9.647], [9.728, 13.249, 3.75]], "Se": [[12.206, 8.271, 5.468], [9.007, 10.743, 4.012], [5.312, 4.426, 10.437], [4.946, 12.642, 13.266], [2.818, 2.459, 1.514], [6.039, 11.009, 6.653], [10.292, 1.484, 11.096], [12.914, 6.069, 1.98], [10.991, 6.266, 0.659], [6.403, 0.677, 8.924], [7.691, 7.321, 4.457], [12.586, 0.392, 1.328], [1.976, 11.561, 6.745], [0.056, 3.887, 13.082], [8.638, 12.075, 0.086], [1.802, 9.289, 7.278], [5.021, 9.08, 4.129], [8.166, 3.63, 1.582], [3.569, 5.023, 5.805], [10.966, 10.379, 8.302], [8.442, 9.469, 10.589], [12.497, 7.515, 10.083], [0.072, 6.471, 6.17], [1.004, 7.699, 1.245], [11.83, 11.095, 11.594], [8.14, 3.724, 8.608], [12.824, 2.096, 3.023], [10.51, 8.414, 7.11], [10.008, 2.611, 0.53], [13.041, 4.109, 9.45], [3.79, 3.218, 8.945], [3.968, 2.35, 12.988], [6.805, 9.117, 12.396], [0.322, 2.577, 11.139], [1.079, 7.265, 11.194], [3.935, 4.672, 12.257], [12.809, 10.623, 3.033], [10.743, 0.683, 8.94], [12.547, 4.603, 5.152], [8.229, 5.252, 11.911], [0.301, 11.37, 12.876], [7.7, 7.844, 8.886], [2.819, 10.292, 10.788], [4.173, 8.954, 0.467], [8.132, 9.882, 0.732], [2.823, 6.085, 3.845], [8.789, 3.824, 3.81], [1.122, 9.096, 3.129], [4.848, 6.616, 6.953], [1.44, 13.326, 12.198], [7.687, 0.618, 5.087], [3.789, 11.147, 1.193], [3.271, 1.311, 6.486], [9.615, 6.02, 4.168], [6.868, 13.381, 0.935], [4.642, 2.216, 3.086], [7.058, 6.109, 6.456], [2.776, 6.926, 9.617], [10.81, 3.953, 6.615], [7.224, 11.395, 9.965], [4.583, 5.826, 2.33], [0.735, 12.666, 8.441], [4.013, 0.43, 4.418], [11.567, 13.052, 5.613]]}}, "notes_on_the_results": {"why_null": "Values of r2scan_gap_ev and hse06_gap_ev that aren't known to be sound are left out."}, "run_times": ["the first learned potential's quench at 0.5 K/ps in LAMMPS, 4 melts to a run, 4 runs (400 atoms): 5,677 to 6,202 s each on 4 vCPUs (AMD EPYC).", "the second learned potential's quench at 0.5 K/ps in LAMMPS, 16 melts to a run: 6,917 s on 16 vCPUs (AMD EPYC).", "the second learned potential's quench of small cells in LAMMPS, 6 cells to a run: 136 s on 8 vCPUs (AMD EPYC).", "r²SCAN-D3 relaxation of the atoms in the DFT code, 6 cells to a run: 318 s on 16 vCPUs (AMD EPYC).", "HSE06 single point, 6 cells to a run: 268 s on 16 vCPUs (Intel Xeon).", "r²SCAN-D3 single point, 6 cells to a run: 183 s on 16 vCPUs (Intel Xeon)."]}